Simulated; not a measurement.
{"material": "Pm-3m LaSn₃(100) on P-43m Cu₃TaS₄(100)", "family": "metals on semiconductors and insulators", "design": {"substrate": "Cu3TaS4", "film": "LaSn3", "fit": 1}, "method": "One abrupt interface between two stoichiometric slabs in vacuum, at 0 K, with the film strained to the substrate. Indices are on the axes of each space group's standard setting. Each crystal was relaxed beforehand in r²SCAN+rVV10 in VASP. The learned potential PET-MAD ranked its faces and endings, and with D3 chose the arrangement, and but for magnetic metals and some other magnets set the film's thinning and inner displacements and each slab's far face, which DFT holds as they are. r²SCAN+rVV10 in our DFT code (PAW, 480 eV, dipole correction) relaxed up to 6 Å on each side of the interface, and the same atoms of each slab alone, for up to three pairs of endings. The values are those of the pair with the highest work of separation less the cost of its two cuts, which is the potential's less what the bare slabs gain in DFT. Band edges are those of the unstrained bulk crystals in HSE06, plus any spin–orbit shift from r²SCAN in VASP, lined up by the atoms' potentials in each slab's middle, and followed to the interface along any field there.", "check_against_measurements": {"summary": "The barriers were compared with published measurements on 249 pairs, whatever face was measured and with a pair's two barriers related by its measured gap, and were 0.45 eV off for electrons and 0.53 for holes (root mean square), with the largest misses on wide gaps. Their differences between two substrates under one metal beat predicting none, though for electrons only narrowly without the gaps of over 5 eV, but those between two metals on one substrate didn't: they were 0.44 eV off against 0.38, though 70% of those measured at 0.2 eV or more had the right sign. The works were compared with those of 62 pairs, mostly from liquid drops on ceramics or glass and then raised by 28% (the median by which the solid metals' calculated surface energies exceed their liquids' measured surface tensions), and were 0.76 J/m² too high on average, most of all on nitrides, SiC and diamond, and their differences were worse than predicting none (1.04 against 0.54 J/m²). The dipole is unchecked. Where two metals' barriers were calculated to differ by 0.65 eV or more, the measured difference was typically a third of that, so a ranking of metals is the calculation's, and may not hold in real contacts. The 25 electron barriers that were calculated at 0.6 eV or less, with 1.5 eV or more for holes, were 0.5 eV too low on average. About a fifth of the library was added after this comparison: most of its magnets, ordered alloys and semimetals, every crystal of over 24 atoms, and those with Pr, Nd or a noble gas. Eleven electron barriers with those metals, seven of them Cr's, were then 0.77 eV off, or 0.43 without Cr on BN, which was 2.2 eV too low. Three more were stopped unfinished.", "properties": {"electron barrier": {"bar": "missed, with an error in a change of substrate of 0.63 eV, against a bar of 0.40 and 1.31 for predicting no change", "least_change_taken_as_resolved": "0.65 eV"}, "hole barrier": {"bar": "missed, with an error in a change of substrate of 0.80 eV, against a bar of 0.40 and 1.71 for predicting no change", "least_change_taken_as_resolved": "0.8 eV"}}, "failed": {"a barrier's change between two metals on one substrate": "an error of 0.44 eV, against a bar of 0.40 and 0.38 for predicting no change", "work of separation": "an error in a change of 1.04 J/m², against a bar of 0.45 and 0.54 for predicting no change"}}, "known_limit": "Against measurements of liquid metals on crystals with a gap, this method's works of separation did worse than predicting no change. They are those of ideal, clean faces, and can be many times the measured ones, above all on diamond, SiC and nitrides.", "warnings": ["Nothing tests how far the two crystals would react in time, or whether this interface could be grown. Other faces, endings or oxygen contents can give very different values."], "caution": "Some of these results are doubtful; see the notes after them.", "substrate": {"formula": "Cu3TaS4", "space_group": "P-43m", "lattice_lengths_A": [5.448, 5.448, 5.448], "face": "(100)", "cells_in_the_ending": 2, "outer_planes_before_relaxing": "Cu, S₄ at 1.4 Å, Cu₄Ta₂ at 2.7 Å", "on_the_relaxed_bare_face": "each element's outermost atom lies at a depth of 0.0 Å for Cu, 1.2 Å for S and 2.4 Å for Ta", "hse06_gap_eV": 2.85, "r2scan_rvv10_gap_without_spin_orbit_coupling_eV": 2.06, "spin_orbit_coupling_included": true, "bare_ionisation_energy_eV": 5.34, "bare_electron_affinity_eV": 2.49}, "film": {"formula": "LaSn3", "space_group": "Pm-3m", "lattice_lengths_A": [4.781, 4.781, 4.781], "face": "(100)", "cells_in_the_ending": 1, "outer_planes_before_relaxing": "LaSn, Sn₂ at 2.4 Å", "on_the_relaxed_bare_face": "each element's outermost atom lies at a depth of 0.0 Å for Sn and 0.1 Å for La", "note": "The lattice lengths are the unstrained crystal's, and the bare levels the strained film's.", "bare_work_function_eV": 3.27}, "fit": "5 cells of LaSn₃(100) on 4 of Cu₃TaS₄(100), with [02-1] along [001], in 118.7 Å² and 188 atoms; the film is strained by +1.9% and +1.9% in the plane and −1.9% along its normal", "values": {"electron_barrier_eV": 0.62, "hole_barrier_eV": 2.22, "work_of_separation_J_per_m2": 1.05, "shortest_distance_across_A": 2.73, "interface_dipole_eV": 0.15}, "standard_errors": {}, "definitions": {"electron_barrier_eV": "The substrate's conduction edge less the Fermi level.", "hole_barrier_eV": "The Fermi level less the substrate's valence edge.", "work_of_separation_J_per_m2": "The energy to part the interface into two relaxed slabs, with the film still strained.", "shortest_distance_across_A": "The shortest distance between an atom of the substrate and one of the film.", "interface_dipole_eV": "How far joining raises the film's levels against the substrate's, from where a common vacuum level puts them."}, "search": ["the learned potential PET-MAD, with D3's dispersion, relaxed 32 placings of 2 pairs of endings, and has a work of separation of 1.22 J/m² for this one", "Cu₃TaS₄(100) is made neutral by a partly filled outer plane, and ends, before relaxing and in 2 cells of its face, in Cu, S₄ at 1.4 Å, Cu₄Ta₂ at 2.7 Å", "LaSn₃ ends, before relaxing and in one cell of its face, in LaSn, Sn₂ at 2.4 Å"], "other_endings": ["in the same DFT with LaSn₃ ending in Sn₂, LaSn at 2.4 Å, which ranks 0.18 J/m² behind: electron barrier 1.33 eV, hole barrier 1.51 eV, dipole +0.68 eV and work of separation 0.85 J/m², with a bare work function of 4.51 eV for LaSn₃ and Sn–Cu nearest across (its joined cell's furthest atom, of Cu, moved 1.58 Å; less sure, for a rearranged joined cell and the start of a reaction or of mixing)"], "bonding": "shortest distance across 2.73 Å (Sn–Cu, the film's atom first); contacts within 1.17 times their covalent radii and 0.7 Å of both atoms' shortest: Sn–Cu 3.4 per nm² at 2.73–2.80 Å, La–Cu 3.4 per nm² at 3.02–3.09 Å, La–S 5.1 per nm² at 3.15–3.35 Å, La–Ta 0.8 per nm² at 3.99 Å", "structure": {"cell_A": [[0.0, 10.896, 0.0], [-10.896, 0.0, 0.0], [0.0, 0.0, 48.0]], "symbols": "Cu S S S S Cu Cu Ta Cu Cu Ta S S S S Cu Cu S S S S Cu Cu Ta Cu Cu Ta S S S S Cu Cu S S S S Cu Cu Ta Cu Cu Ta S S S S Cu Cu S S S S Cu Cu Ta Cu Cu Ta S S S S Cu Cu S S S S Cu Cu Ta Cu Cu Ta S S S S Cu Cu S S S S Cu Cu Ta Cu Cu Ta S S S S Cu Cu S S S S Cu Cu Ta Cu Cu Ta S S S S Cu Cu S S S S Cu Cu Ta Cu Cu Ta S S S S Cu Sn Sn La Sn Sn Sn La Sn Sn Sn La Sn Sn Sn La Sn Sn Sn La Sn Sn Sn La Sn Sn Sn La Sn Sn Sn La Sn Sn Sn La Sn Sn Sn La Sn Sn Sn La Sn Sn Sn La Sn Sn Sn La Sn Sn Sn La Sn Sn Sn La Sn", "substrate_atoms": 128, "positions_from_the_learned_potential_A": [[-2.73, 8.17, 6.71], [-1.38, 9.51, 7.87], [-4.07, 6.83, 7.87], [-1.34, 4.11, 7.86], [-9.55, 6.79, 7.86], [-10.9, 8.09, 9.2], [-8.25, 5.45, 9.2], [-2.72, 8.17, 9.24], [-10.89, 2.8, 9.2], [-2.65, 5.45, 9.2], [-2.72, 2.72, 9.05], [-9.5, 4.05, 10.56], [-1.4, 6.84, 10.56], [-9.48, 9.48, 10.44], [-6.86, 6.86, 10.44], [-2.73, 8.17, 11.93], [-2.72, 2.72, 11.85], [-1.39, 9.51, 13.28], [-4.06, 6.84, 13.28], [-1.39, 4.06, 13.28], [-9.51, 6.84, 13.28], [0.0, 8.17, 14.61], [-8.17, 5.45, 14.61], [-2.72, 8.17, 14.61], [0.0, 2.72, 14.61], [-2.72, 5.45, 14.61], [-2.72, 2.72, 14.61], [-9.51, 4.06, 15.94], [-1.39, 6.84, 15.94], [-9.51, 9.51, 15.94], [-6.84, 6.84, 15.94], [-2.72, 8.17, 17.33], [-2.72, 2.72, 17.33], [-1.39, 9.51, 18.72], [-4.06, 6.84, 18.72], [-1.39, 4.06, 18.72], [-9.51, 6.84, 18.72], [0.0, 8.17, 20.06], [-8.17, 5.45, 20.06], [-2.72, 8.17, 20.06], [0.0, 2.72, 20.06], [-2.72, 5.45, 20.06], [-2.72, 2.72, 20.06], [-9.51, 4.06, 21.39], [-1.39, 6.84, 21.39], [-9.51, 9.51, 21.39], [-6.84, 6.84, 21.39], [-2.73, 8.17, 22.8], [-2.72, 2.73, 22.77], [-1.42, 9.48, 24.21], [-4.02, 6.86, 24.22], [-1.38, 4.06, 24.15], [-9.47, 6.79, 24.08], [-0.0, 8.04, 25.37], [-8.16, 5.45, 25.44], [-2.72, 8.17, 25.59], [-10.88, 2.82, 25.5], [-2.68, 5.45, 25.45], [-2.72, 2.72, 25.47], [-9.48, 4.11, 26.92], [-1.34, 6.79, 26.83], [-9.57, 9.46, 26.69], [-6.77, 6.91, 26.7], [-2.71, 2.72, 28.17], [-8.17, 2.73, 6.71], [-6.83, 4.07, 7.87], [-9.51, 1.38, 7.87], [-6.79, 9.56, 7.86], [-4.1, 1.34, 7.86], [-5.45, 2.64, 9.2], [-2.8, 10.9, 9.2], [-8.17, 2.73, 9.24], [-5.44, 8.24, 9.2], [-8.1, 0.0, 9.2], [-8.17, 8.17, 9.05], [-4.06, 9.5, 10.56], [-6.84, 1.39, 10.56], [-4.04, 4.03, 10.44], [-1.41, 1.41, 10.44], [-8.17, 2.72, 11.93], [-8.17, 8.17, 11.85], [-6.84, 4.06, 13.28], [-9.51, 1.39, 13.28], [-6.84, 9.51, 13.28], [-4.06, 1.39, 13.28], [-5.45, 2.72, 14.61], [-2.72, 0.0, 14.61], [-8.17, 2.72, 14.61], [-5.45, 8.17, 14.61], [-8.17, 0.0, 14.61], [-8.17, 8.17, 14.61], [-4.06, 9.51, 15.94], [-6.84, 1.39, 15.94], [-4.06, 4.06, 15.94], [-1.39, 1.39, 15.94], [-8.17, 2.72, 17.33], [-8.17, 8.17, 17.33], [-6.84, 4.06, 18.72], [-9.51, 1.39, 18.72], [-6.84, 9.51, 18.72], [-4.06, 1.39, 18.72], [-5.45, 2.72, 20.06], [-2.72, 0.0, 20.06], [-8.17, 2.72, 20.06], [-5.45, 8.17, 20.06], [-8.17, 0.0, 20.06], [-8.17, 8.17, 20.06], [-4.06, 9.51, 21.39], [-6.84, 1.39, 21.39], [-4.06, 4.06, 21.39], [-1.39, 1.39, 21.39], [-8.17, 2.73, 22.81], [-8.17, 8.17, 22.73], [-6.83, 4.01, 24.23], [-9.51, 1.45, 24.23], [-6.86, 9.56, 24.08], [-4.06, 1.4, 24.16], [-5.45, 2.64, 25.5], [-2.76, 0.0, 25.45], [-8.17, 2.73, 25.59], [-5.43, 8.31, 25.37], [-8.17, 0.01, 25.42], [-8.17, 8.18, 25.38], [-4.1, 9.56, 26.83], [-6.86, 1.35, 26.91], [-4.06, 4.08, 26.8], [-1.38, 1.36, 26.8], [-8.17, 8.19, 28.11], [-1.6, 5.97, 41.29], [-2.7, 2.71, 41.29], [-3.79, 4.89, 38.75], [-0.51, 3.8, 39.21], [-1.61, 5.98, 36.53], [-2.7, 2.71, 36.53], [-3.79, 4.89, 34.18], [-0.52, 3.8, 34.18], [-1.64, 5.97, 31.89], [-2.7, 2.71, 31.88], [-3.94, 5.02, 29.67], [-0.74, 3.73, 29.73], [-8.13, 8.14, 41.29], [-9.24, 4.89, 41.29], [-10.33, 7.07, 38.75], [-7.05, 5.98, 39.21], [-8.15, 8.16, 36.53], [-9.24, 4.89, 36.53], [-10.33, 7.07, 34.18], [-7.06, 5.98, 34.18], [-8.15, 8.16, 31.82], [-9.23, 4.9, 31.81], [-10.57, 6.89, 29.44], [-7.21, 6.1, 29.7], [-10.31, 1.61, 41.29], [-0.53, 9.25, 41.29], [-1.61, 0.53, 38.75], [-9.23, 10.34, 39.21], [-10.33, 1.62, 36.53], [-0.52, 9.25, 36.53], [-1.61, 0.53, 34.18], [-9.24, 10.34, 34.18], [-10.29, 1.7, 31.84], [-0.41, 9.17, 31.86], [-1.48, 0.41, 29.66], [-9.09, 10.22, 29.71], [-5.96, 3.79, 41.29], [-7.06, 0.54, 41.29], [-8.15, 2.71, 38.75], [-4.87, 1.62, 39.21], [-5.97, 3.8, 36.53], [-7.06, 0.53, 36.53], [-8.15, 2.71, 34.18], [-4.88, 1.62, 34.18], [-6.02, 3.74, 31.84], [-7.07, 0.53, 31.81], [-8.16, 2.71, 29.42], [-4.68, 1.69, 29.74], [-3.78, 10.32, 41.29], [-4.88, 7.07, 41.29], [-5.97, 9.25, 38.75], [-2.69, 8.16, 39.21], [-3.79, 10.34, 36.53], [-4.88, 7.07, 36.53], [-5.97, 9.25, 34.18], [-2.7, 8.16, 34.18], [-3.75, 10.35, 31.89], [-4.97, 7.15, 31.88], [-5.74, 9.41, 29.48], [-2.7, 8.16, 29.89]], "relaxed_positions_A": [[-2.73, 8.17, 6.71], [-1.38, 9.51, 7.87], [-4.07, 6.83, 7.87], [-1.34, 4.11, 7.86], [-9.55, 6.79, 7.86], [-10.9, 8.09, 9.2], [-8.25, 5.45, 9.2], [-2.72, 8.17, 9.24], [-10.89, 2.8, 9.2], [-2.65, 5.45, 9.2], [-2.72, 2.72, 9.05], [-9.5, 4.05, 10.56], [-1.4, 6.84, 10.56], [-9.48, 9.48, 10.44], [-6.86, 6.86, 10.44], [-2.73, 8.17, 11.93], [-2.72, 2.72, 11.85], [-1.39, 9.51, 13.28], [-4.06, 6.84, 13.28], [-1.39, 4.06, 13.28], [-9.51, 6.84, 13.28], [0.0, 8.17, 14.61], [-8.17, 5.45, 14.61], [-2.72, 8.17, 14.61], [0.0, 2.72, 14.61], [-2.72, 5.45, 14.61], [-2.72, 2.72, 14.61], [-9.51, 4.06, 15.94], [-1.39, 6.84, 15.94], [-9.51, 9.51, 15.94], [-6.84, 6.84, 15.94], [-2.72, 8.17, 17.33], [-2.72, 2.72, 17.33], [-1.39, 9.51, 18.72], [-4.06, 6.84, 18.72], [-1.39, 4.06, 18.72], [-9.51, 6.84, 18.72], [0.0, 8.17, 20.06], [-8.17, 5.45, 20.06], [-2.72, 8.17, 20.06], [0.0, 2.72, 20.06], [-2.72, 5.45, 20.06], [-2.72, 2.72, 20.06], [-9.51, 4.06, 21.39], [-1.39, 6.84, 21.39], [-9.51, 9.51, 21.39], [-6.84, 6.84, 21.39], [-2.72, 8.17, 22.81], [-2.72, 2.72, 22.76], [-1.43, 9.48, 24.2], [-4.02, 6.86, 24.2], [-1.37, 4.04, 24.13], [-9.47, 6.78, 24.06], [-0.01, 8.05, 25.35], [-8.15, 5.45, 25.46], [-2.72, 8.17, 25.61], [-10.89, 2.8, 25.53], [-2.66, 5.45, 25.45], [-2.72, 2.72, 25.46], [-9.49, 4.12, 26.88], [-1.31, 6.78, 26.8], [-9.57, 9.44, 26.68], [-6.77, 6.91, 26.68], [-2.72, 2.72, 28.21], [-8.17, 2.73, 6.71], [-6.83, 4.07, 7.87], [-9.51, 1.38, 7.87], [-6.79, 9.56, 7.86], [-4.1, 1.34, 7.86], [-5.45, 2.64, 9.2], [-2.8, 10.9, 9.2], [-8.17, 2.73, 9.24], [-5.44, 8.24, 9.2], [-8.1, 0.0, 9.2], [-8.17, 8.17, 9.05], [-4.06, 9.5, 10.56], [-6.84, 1.39, 10.56], [-4.04, 4.03, 10.44], [-1.41, 1.41, 10.44], [-8.17, 2.72, 11.93], [-8.17, 8.17, 11.85], [-6.84, 4.06, 13.28], [-9.51, 1.39, 13.28], [-6.84, 9.51, 13.28], [-4.06, 1.39, 13.28], [-5.45, 2.72, 14.61], [-2.72, 0.0, 14.61], [-8.17, 2.72, 14.61], [-5.45, 8.17, 14.61], [-8.17, 0.0, 14.61], [-8.17, 8.17, 14.61], [-4.06, 9.51, 15.94], [-6.84, 1.39, 15.94], [-4.06, 4.06, 15.94], [-1.39, 1.39, 15.94], [-8.17, 2.72, 17.33], [-8.17, 8.17, 17.33], [-6.84, 4.06, 18.72], [-9.51, 1.39, 18.72], [-6.84, 9.51, 18.72], [-4.06, 1.39, 18.72], [-5.45, 2.72, 20.06], [-2.72, 0.0, 20.06], [-8.17, 2.72, 20.06], [-5.45, 8.17, 20.06], [-8.17, 0.0, 20.06], [-8.17, 8.17, 20.06], [-4.06, 9.51, 21.39], [-6.84, 1.39, 21.39], [-4.06, 4.06, 21.39], [-1.39, 1.39, 21.39], [-8.17, 2.73, 22.81], [-8.17, 8.17, 22.72], [-6.82, 4.01, 24.21], [-9.52, 1.44, 24.21], [-6.87, 9.57, 24.06], [-4.07, 1.4, 24.14], [-5.45, 2.65, 25.53], [-2.79, -0.01, 25.45], [-8.17, 2.73, 25.59], [-5.43, 8.29, 25.35], [-8.19, 0.0, 25.46], [-8.17, 8.17, 25.37], [-4.13, 9.56, 26.8], [-6.85, 1.33, 26.87], [-4.04, 4.08, 26.8], [-1.4, 1.37, 26.79], [-8.16, 8.18, 28.14], [-1.6, 5.97, 41.44], [-2.71, 2.72, 41.44], [-3.79, 4.9, 38.9], [-0.52, 3.81, 39.36], [-1.61, 5.98, 36.68], [-2.7, 2.72, 36.68], [-3.79, 4.9, 34.33], [-0.52, 3.81, 34.33], [-1.65, 5.96, 32.01], [-2.71, 2.72, 31.99], [-3.94, 4.97, 29.81], [-0.7, 3.74, 29.73], [-8.14, 8.15, 41.44], [-9.25, 4.9, 41.44], [-10.33, 7.08, 38.9], [-7.06, 5.99, 39.36], [-8.15, 8.16, 36.68], [-9.24, 4.9, 36.68], [-10.33, 7.07, 34.33], [-7.06, 5.98, 34.33], [-8.15, 8.16, 31.96], [-9.27, 4.84, 31.96], [-10.51, 6.91, 29.68], [-7.22, 6.1, 29.77], [-10.32, 1.61, 41.44], [-0.53, 9.26, 41.44], [-1.61, 0.54, 38.9], [-9.23, 10.35, 39.36], [-10.33, 1.63, 36.68], [-0.52, 9.25, 36.68], [-1.61, 0.54, 34.33], [-9.24, 10.34, 34.33], [-10.27, 1.67, 31.97], [-0.42, 9.21, 31.99], [-1.48, 0.47, 29.81], [-9.09, 10.23, 29.77], [-5.96, 3.79, 41.44], [-7.07, 0.54, 41.44], [-8.15, 2.72, 38.9], [-4.88, 1.63, 39.36], [-5.97, 3.81, 36.68], [-7.06, 0.54, 36.68], [-8.15, 2.72, 34.33], [-4.88, 1.63, 34.33], [-6.04, 3.77, 31.96], [-7.04, 0.59, 31.96], [-8.16, 2.72, 29.59], [-4.73, 1.69, 29.74], [-3.78, 10.33, 41.44], [-4.89, 7.08, 41.44], [-5.97, 9.26, 38.9], [-2.7, 8.17, 39.36], [-3.79, 10.34, 36.68], [-4.88, 7.07, 36.68], [-5.97, 9.25, 34.33], [-2.7, 8.16, 34.33], [-3.75, 10.36, 32.01], [-4.96, 7.13, 32.0], [-5.8, 9.4, 29.7], [-2.7, 8.16, 30.03]], "largest_force_eV_per_A": 0.039}, "notes_on_the_results": {"warnings": ["Cu₃TaS₄'s bare levels, and so the dipole, are those of its partly filled plane, and may be far from a real surface's. So may the line-up, where the crystals hardly bond."]}, "run_times": ["structure search with the learned potential PET-MAD and D3 (188 atoms): 297 s on 16 vCPUs (AMD EPYC).", "r²SCAN+rVV10 potentials and edges of a bulk crystal in our DFT code (8 atoms): 9 s on 16 vCPUs (AMD EPYC).", "HSE06 band edges of a bulk crystal in our DFT code (8 atoms): 15 s on 16 vCPUs (AMD EPYC).", "r²SCAN+rVV10 relaxation of a slab in our DFT code, 5 runs (60 to 188 atoms): 47 to 785 s each on 16 vCPUs (AMD EPYC).", "r²SCAN+rVV10 single point of a slab in our DFT code, 2 runs (188 atoms): 676 to 1,383 s each on 60 vCPUs (AMD EPYC, Intel Xeon).", "r²SCAN+rVV10 single point of a slab in our DFT code, 3 runs (60 to 128 atoms): 87 to 244 s each on 16 vCPUs (AMD EPYC)."]}